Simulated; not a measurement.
{"material": "Fm-3m ThGe(100) on P-3m1 CaMg₂Sb₂(10-11)", "family": "metals on semiconductors and insulators", "design": {"substrate": "CaMg2Sb2", "film": "ThGe", "fit": 1}, "method": "One abrupt interface between two stoichiometric slabs in vacuum, at 0 K, with the film strained to the substrate. Indices are on the axes of each space group's standard setting. Each crystal was relaxed beforehand in r²SCAN+rVV10 in VASP. The learned potential PET-MAD ranked its faces and endings, and with D3 chose the arrangement, and but for magnetic metals and some other magnets set the film's thinning and inner displacements and each slab's far face, which DFT holds as they are. r²SCAN+rVV10 in our DFT code (PAW, 480 eV, dipole correction) relaxed up to 6 Å on each side of the interface, and the same atoms of each slab alone, for up to three pairs of endings. The values are those of the pair with the highest work of separation less the cost of its two cuts, which is the potential's less what the bare slabs gain in DFT. Band edges are those of the unstrained bulk crystals in HSE06, plus any spin–orbit shift from r²SCAN in VASP, lined up by the atoms' potentials in each slab's middle, and followed to the interface along any field there.", "check_against_measurements": {"summary": "The barriers were compared with published measurements on 249 pairs, whatever face was measured and with a pair's two barriers related by its measured gap, and were 0.45 eV off for electrons and 0.53 for holes (root mean square), with the largest misses on wide gaps. Their differences between two substrates under one metal beat predicting none, though for electrons only narrowly without the gaps of over 5 eV, but those between two metals on one substrate didn't: they were 0.44 eV off against 0.38, though 70% of those measured at 0.2 eV or more had the right sign. The works were compared with those of 62 pairs, mostly from liquid drops on ceramics or glass and then raised by 28% (the median by which the solid metals' calculated surface energies exceed their liquids' measured surface tensions), and were 0.76 J/m² too high on average, most of all on nitrides, SiC and diamond, and their differences were worse than predicting none (1.04 against 0.54 J/m²). The dipole is unchecked. Where two metals' barriers were calculated to differ by 0.65 eV or more, the measured difference was typically a third of that, so a ranking of metals is the calculation's, and may not hold in real contacts. The 25 electron barriers that were calculated at 0.6 eV or less, with 1.5 eV or more for holes, were 0.5 eV too low on average. About a fifth of the library was added after this comparison: most of its magnets, ordered alloys and semimetals, every crystal of over 24 atoms, and those with Pr, Nd or a noble gas. Eleven electron barriers with those metals, seven of them Cr's, were then 0.77 eV off, or 0.43 without Cr on BN, which was 2.2 eV too low. Three more were stopped unfinished.", "properties": {"electron barrier": {"bar": "missed, with an error in a change of substrate of 0.63 eV, against a bar of 0.40 and 1.31 for predicting no change", "least_change_taken_as_resolved": "0.65 eV"}, "hole barrier": {"bar": "missed, with an error in a change of substrate of 0.80 eV, against a bar of 0.40 and 1.71 for predicting no change", "least_change_taken_as_resolved": "0.8 eV"}}, "failed": {"a barrier's change between two metals on one substrate": "an error of 0.44 eV, against a bar of 0.40 and 0.38 for predicting no change", "work of separation": "an error in a change of 1.04 J/m², against a bar of 0.45 and 0.54 for predicting no change"}}, "known_limit": "Against measurements of liquid metals on crystals with a gap, this method's works of separation did worse than predicting no change. They are those of ideal, clean faces, and can be many times the measured ones, above all on diamond, SiC and nitrides.", "warnings": ["Nothing tests how far the two crystals would react in time, or whether this interface could be grown. Other faces, endings or oxygen contents can give very different values."], "substrate": {"formula": "CaMg2Sb2", "space_group": "P-3m1", "lattice_lengths_A": [4.652, 4.652, 7.538], "face": "(10-11)", "cells_in_the_ending": 1, "outer_planes_before_relaxing": "Mg, Sb at 0.7 Å, Ca at 1.1 Å, Sb at 1.4 Å", "on_the_relaxed_bare_face": "each element's outermost atom lies at a depth of 0.0 Å for Mg, 0.3 Å for Sb and 0.9 Å for Ca", "hse06_gap_eV": 1.17, "r2scan_rvv10_gap_without_spin_orbit_coupling_eV": 1.15, "spin_orbit_coupling_included": true, "bare_ionisation_energy_eV": 3.85, "bare_electron_affinity_eV": 2.68}, "film": {"formula": "ThGe", "space_group": "Fm-3m", "lattice_lengths_A": [6.074, 6.074, 6.074], "face": "(100)", "cells_in_the_ending": 1, "outer_planes_before_relaxing": "ThGe, ThGe at 3.0 Å", "on_the_relaxed_bare_face": "each element's outermost atom lies at a depth of 0.0 Å for Ge and 0.1 Å for Th", "note": "The lattice lengths are the unstrained crystal's, and the bare levels the strained film's.", "bare_work_function_eV": 3.82}, "fit": "9 cells of ThGe(100) on 4 of CaMg₂Sb₂(10-11), with [01-3] along [1-210], in 159.0 Å² and 212 atoms; the film is strained by +0.8% and −5.0% in the plane and +0.6% along its normal", "values": {"electron_barrier_eV": 0.72, "hole_barrier_eV": 0.45, "work_of_separation_J_per_m2": 0.8, "shortest_distance_across_A": 2.66, "interface_dipole_eV": 0.42}, "standard_errors": {}, "definitions": {"electron_barrier_eV": "The substrate's conduction edge less the Fermi level.", "hole_barrier_eV": "The Fermi level less the substrate's valence edge.", "work_of_separation_J_per_m2": "The energy to part the interface into two relaxed slabs, with the film still strained.", "shortest_distance_across_A": "The shortest distance between an atom of the substrate and one of the film.", "interface_dipole_eV": "How far joining raises the film's levels against the substrate's, from where a common vacuum level puts them."}, "search": ["the learned potential PET-MAD, with D3's dispersion, relaxed 32 placings, and has a work of separation of 0.83 J/m² for this one", "CaMg₂Sb₂ ends, before relaxing and in one cell of its face, in Mg, Sb at 0.7 Å, Ca at 1.1 Å, Sb at 1.4 Å", "ThGe ends, before relaxing and in one cell of its face, in ThGe, ThGe at 3.0 Å"], "other_endings": [], "bonding": "shortest distance across 2.66 Å (Ge–Mg, the film's atom first); contacts within 1.17 times their covalent radii and 0.7 Å of both atoms' shortest: Ge–Mg 2.5 per nm² at 2.66–2.73 Å, Ge–Sb 0.6 per nm² at 2.78 Å, Th–Mg 1.9 per nm² at 3.23–3.34 Å, Ge–Ca 1.3 per nm² at 3.28–3.31 Å, Th–Sb 3.8 per nm² at 3.38–3.80 Å, Th–Ca 1.9 per nm² at 3.75–3.94 Å", "structure": {"cell_A": [[9.304, 0.0, 0.0], [-4.652, 17.094, 0.0], [0.0, 0.0, 48.0]], "symbols": "Mg Sb Ca Sb Mg Mg Sb Ca Sb Mg Mg Sb Ca Sb Mg Mg Sb Ca Sb Mg Mg Sb Ca Sb Mg Mg Sb Ca Sb Mg Mg Sb Ca Sb Mg Mg Sb Ca Sb Mg Mg Sb Ca Sb Mg Mg Sb Ca Sb Mg Mg Sb Ca Sb Mg Mg Sb Ca Sb Mg Mg Sb Ca Sb Mg Mg Sb Ca Sb Mg Mg Sb Ca Sb Mg Mg Sb Ca Sb Mg Mg Sb Ca Sb Mg Mg Sb Ca Sb Mg Mg Sb Ca Sb Mg Mg Sb Ca Sb Mg Mg Sb Ca Sb Mg Mg Sb Ca Sb Mg Mg Sb Ca Sb Mg Mg Sb Ca Sb Mg Mg Sb Ca Sb Mg Mg Sb Ca Sb Mg Mg Sb Ca Sb Mg Mg Sb Ca Sb Mg Th Ge Th Ge Th Ge Th Ge Th Ge Th Ge Th Ge Th Ge Th Ge Th Ge Th Ge Th Ge Th Ge Th Ge Th Ge Th Ge Th Ge Th Ge Th Ge Th Ge Th Ge Th Ge Th Ge Th Ge Th Ge Th Ge Th Ge Th Ge Th Ge Th Ge Th Ge Th Ge Th Ge Th Ge Th Ge Th Ge", "substrate_atoms": 140, "positions_from_the_learned_potential_A": [[-0.0, 2.03, 6.68], [2.32, 3.49, 7.05], [-0.0, 5.76, 7.52], [2.32, 7.97, 7.62], [2.33, 0.82, 8.49], [2.33, 3.86, 9.88], [-0.0, 5.33, 10.66], [2.33, 7.62, 10.92], [2.33, 1.32, 11.27], [0.0, 2.77, 12.02], [-0.0, 5.78, 13.46], [2.33, 7.23, 14.2], [2.33, 0.95, 14.51], [-0.0, 3.22, 14.83], [2.33, 4.67, 15.57], [2.33, 7.68, 17.01], [2.33, 0.58, 17.76], [-0.0, 2.85, 18.07], [2.33, 5.12, 18.38], [0.0, 6.57, 19.13], [2.33, 1.03, 20.56], [0.0, 2.48, 21.31], [2.33, 4.75, 21.62], [-0.0, 7.02, 21.93], [2.33, 8.47, 22.68], [-0.0, 2.93, 24.11], [2.34, 4.4, 24.79], [0.04, 6.65, 25.17], [-0.02, 0.33, 25.46], [2.32, 1.78, 26.02], [2.51, 4.87, 27.54], [0.21, 6.41, 28.45], [0.01, 0.01, 28.76], [2.42, 2.14, 28.76], [0.48, 3.92, 29.64], [-2.33, 10.58, 6.68], [-0.0, 12.04, 7.05], [-2.33, 14.3, 7.52], [-0.0, 16.52, 7.62], [-0.0, 9.36, 8.49], [0.0, 12.4, 9.88], [-2.33, 13.88, 10.66], [0.0, 16.17, 10.92], [-0.0, 9.87, 11.27], [-2.33, 11.32, 12.02], [-2.33, 14.33, 13.46], [0.0, 15.78, 14.2], [-0.0, 9.5, 14.51], [-2.33, 11.77, 14.83], [0.0, 13.22, 15.57], [-0.0, 16.23, 17.01], [0.0, 9.13, 17.76], [-2.33, 11.4, 18.07], [-0.0, 13.66, 18.38], [-2.33, 15.12, 19.13], [-0.0, 9.58, 20.56], [-2.33, 11.03, 21.31], [0.0, 13.3, 21.62], [-2.33, 15.56, 21.93], [0.0, 17.01, 22.68], [-2.33, 11.48, 24.11], [-0.02, 12.94, 24.86], [-2.38, 15.18, 25.18], [-2.32, 8.93, 25.5], [0.02, 10.41, 26.29], [-0.16, 13.45, 27.65], [-2.56, 14.74, 28.56], [-2.25, 8.37, 28.55], [-0.08, 10.89, 29.18], [-2.63, 12.12, 29.6], [4.65, 2.03, 6.68], [6.98, 3.49, 7.05], [4.65, 5.76, 7.52], [6.98, 7.97, 7.62], [6.98, 0.82, 8.49], [6.98, 3.86, 9.88], [4.65, 5.33, 10.66], [6.98, 7.62, 10.92], [6.98, 1.32, 11.27], [4.65, 2.77, 12.02], [4.65, 5.78, 13.46], [6.98, 7.23, 14.2], [6.98, 0.95, 14.51], [4.65, 3.22, 14.83], [6.98, 4.67, 15.57], [6.98, 7.68, 17.01], [6.98, 0.58, 17.76], [4.65, 2.85, 18.07], [6.98, 5.12, 18.38], [4.65, 6.57, 19.13], [6.98, 1.03, 20.56], [4.65, 2.48, 21.31], [6.98, 4.75, 21.62], [4.65, 7.02, 21.93], [6.98, 8.47, 22.68], [4.65, 2.93, 24.11], [7.0, 4.39, 24.88], [4.7, 6.62, 25.22], [4.67, 0.36, 25.47], [7.02, 1.83, 26.24], [7.19, 4.86, 27.72], [4.79, 6.07, 28.68], [-0.27, 16.89, 28.62], [7.37, 2.33, 29.03], [4.83, 3.29, 29.49], [2.32, 10.58, 6.68], [4.65, 12.04, 7.05], [2.32, 14.3, 7.52], [4.65, 16.52, 7.62], [4.65, 9.36, 8.49], [4.65, 12.4, 9.88], [2.33, 13.88, 10.66], [4.65, 16.17, 10.92], [4.65, 9.87, 11.27], [2.33, 11.32, 12.02], [2.33, 14.33, 13.46], [4.65, 15.78, 14.2], [4.65, 9.5, 14.51], [2.33, 11.77, 14.83], [4.65, 13.22, 15.57], [4.65, 16.23, 17.01], [4.65, 9.13, 17.76], [2.33, 11.4, 18.07], [4.65, 13.66, 18.38], [2.33, 15.12, 19.13], [4.65, 9.58, 20.56], [2.33, 11.03, 21.31], [4.65, 13.3, 21.62], [2.33, 15.56, 21.93], [4.65, 17.01, 22.68], [2.33, 11.48, 24.11], [4.63, 12.93, 24.81], [2.29, 15.22, 25.11], [2.31, 8.89, 25.5], [4.61, 10.37, 26.16], [4.46, 13.46, 27.54], [2.18, 15.06, 28.33], [2.55, 8.4, 28.76], [4.38, 10.81, 28.94], [2.19, 12.64, 29.59], [3.83, 8.0, 41.11], [0.98, 7.05, 41.32], [0.98, 7.05, 38.15], [3.82, 8.0, 38.17], [3.8, 8.01, 35.14], [0.95, 7.05, 35.09], [0.85, 6.98, 32.06], [3.69, 8.02, 31.92], [2.28, 13.7, 41.11], [-0.57, 12.75, 41.32], [-0.57, 12.75, 38.15], [2.27, 13.7, 38.17], [2.31, 13.7, 35.16], [-0.53, 12.76, 35.14], [-0.47, 12.74, 32.19], [2.36, 13.66, 32.06], [5.89, 11.8, 41.11], [3.05, 10.85, 41.32], [3.05, 10.85, 38.15], [5.89, 11.8, 38.17], [5.92, 11.81, 35.2], [3.07, 10.86, 35.16], [3.11, 10.83, 32.22], [6.0, 11.85, 32.17], [0.21, 9.9, 41.11], [6.67, 8.95, 41.32], [6.67, 8.95, 38.15], [0.21, 9.9, 38.17], [0.21, 9.9, 35.2], [6.65, 8.94, 35.18], [6.63, 8.97, 32.32], [0.22, 9.83, 32.13], [5.38, 2.3, 41.11], [2.53, 1.35, 41.32], [2.54, 1.35, 38.15], [5.37, 2.3, 38.17], [5.34, 2.31, 35.16], [2.52, 1.35, 35.09], [2.5, 1.37, 32.08], [5.25, 2.35, 32.03], [8.99, 0.4, 41.11], [1.5, 16.55, 41.32], [1.5, 16.54, 38.15], [8.99, 0.4, 38.17], [9.0, 0.4, 35.13], [1.51, 16.55, 35.06], [1.57, 16.54, 32.08], [9.03, 0.38, 31.94], [-1.34, 15.6, 41.11], [5.12, 14.65, 41.32], [5.12, 14.65, 38.15], [-1.35, 15.6, 38.17], [-1.31, 15.61, 35.13], [5.15, 14.66, 35.08], [5.24, 14.66, 32.08], [-1.22, 15.66, 31.92], [7.44, 6.1, 41.11], [4.6, 5.15, 41.32], [4.6, 5.15, 38.15], [7.44, 6.1, 38.17], [7.41, 6.1, 35.15], [4.55, 5.17, 35.14], [4.51, 5.26, 32.2], [7.34, 6.12, 31.92], [1.76, 4.2, 41.11], [8.22, 3.25, 41.32], [8.22, 3.25, 38.15], [1.76, 4.2, 38.17], [1.72, 4.19, 35.18], [8.19, 3.24, 35.17], [8.06, 3.22, 32.28], [1.62, 4.18, 32.08]], "relaxed_positions_A": [[-0.0, 2.03, 6.68], [2.32, 3.49, 7.05], [-0.0, 5.76, 7.52], [2.32, 7.97, 7.62], [2.33, 0.82, 8.49], [2.33, 3.86, 9.88], [-0.0, 5.33, 10.66], [2.33, 7.62, 10.92], [2.33, 1.32, 11.27], [0.0, 2.77, 12.02], [0.0, 5.78, 13.46], [2.33, 7.23, 14.2], [2.33, 0.95, 14.51], [0.0, 3.22, 14.83], [2.33, 4.67, 15.57], [2.33, 7.68, 17.01], [2.33, 0.58, 17.76], [0.0, 2.85, 18.07], [2.33, 5.12, 18.38], [0.0, 6.57, 19.13], [2.33, 1.03, 20.56], [0.0, 2.48, 21.31], [2.33, 4.75, 21.62], [0.0, 7.02, 21.93], [2.33, 8.47, 22.68], [0.0, 2.93, 24.11], [2.34, 4.39, 24.79], [0.05, 6.65, 25.17], [-0.01, 0.34, 25.45], [2.32, 1.78, 26.04], [2.51, 4.86, 27.54], [0.23, 6.43, 28.43], [0.06, 0.06, 28.77], [2.44, 2.19, 28.77], [0.48, 3.94, 29.64], [-2.33, 10.58, 6.68], [-0.0, 12.04, 7.05], [-2.33, 14.3, 7.52], [-0.0, 16.52, 7.62], [-0.0, 9.36, 8.49], [0.0, 12.4, 9.88], [-2.33, 13.88, 10.66], [0.0, 16.17, 10.92], [0.0, 9.87, 11.27], [-2.33, 11.32, 12.02], [-2.33, 14.33, 13.46], [0.0, 15.78, 14.2], [0.0, 9.5, 14.51], [-2.33, 11.77, 14.83], [0.0, 13.22, 15.57], [0.0, 16.23, 17.01], [0.0, 9.13, 17.76], [-2.33, 11.4, 18.07], [0.0, 13.66, 18.38], [-2.33, 15.12, 19.13], [0.0, 9.58, 20.56], [-2.33, 11.03, 21.31], [0.0, 13.3, 21.62], [-2.33, 15.56, 21.93], [0.0, 17.01, 22.68], [-2.33, 11.48, 24.11], [-0.01, 12.88, 24.99], [-2.37, 15.18, 25.21], [-2.31, 8.93, 25.54], [0.06, 10.31, 26.36], [-0.1, 13.56, 27.75], [-2.55, 14.74, 28.57], [-2.26, 8.31, 28.67], [-0.02, 10.91, 29.35], [-2.64, 12.13, 29.66], [4.65, 2.03, 6.68], [6.98, 3.49, 7.05], [4.65, 5.76, 7.52], [6.98, 7.97, 7.62], [6.98, 0.82, 8.49], [6.98, 3.86, 9.88], [4.65, 5.33, 10.66], [6.98, 7.62, 10.92], [6.98, 1.32, 11.27], [4.65, 2.77, 12.02], [4.65, 5.78, 13.46], [6.98, 7.23, 14.2], [6.98, 0.95, 14.51], [4.65, 3.22, 14.83], [6.98, 4.67, 15.57], [6.98, 7.68, 17.01], [6.98, 0.58, 17.76], [4.65, 2.85, 18.07], [6.98, 5.12, 18.38], [4.65, 6.57, 19.13], [6.98, 1.03, 20.56], [4.65, 2.48, 21.31], [6.98, 4.75, 21.62], [4.65, 7.02, 21.93], [6.98, 8.47, 22.68], [4.65, 2.93, 24.11], [7.0, 4.39, 24.86], [4.7, 6.61, 25.25], [4.68, 0.36, 25.47], [7.02, 1.83, 26.27], [7.2, 4.86, 27.69], [4.8, 6.06, 28.63], [-0.28, 16.94, 28.67], [7.39, 2.35, 29.02], [4.88, 3.31, 29.56], [2.32, 10.58, 6.68], [4.65, 12.04, 7.05], [2.32, 14.3, 7.52], [4.65, 16.52, 7.62], [4.65, 9.36, 8.49], [4.65, 12.4, 9.88], [2.33, 13.88, 10.66], [4.65, 16.17, 10.92], [4.65, 9.87, 11.27], [2.33, 11.32, 12.02], [2.33, 14.33, 13.46], [4.65, 15.78, 14.2], [4.65, 9.5, 14.51], [2.33, 11.77, 14.83], [4.65, 13.22, 15.57], [4.65, 16.23, 17.01], [4.65, 9.13, 17.76], [2.33, 11.4, 18.07], [4.65, 13.66, 18.38], [2.33, 15.12, 19.13], [4.65, 9.58, 20.56], [2.33, 11.03, 21.31], [4.65, 13.3, 21.62], [2.33, 15.56, 21.93], [4.65, 17.01, 22.68], [2.33, 11.48, 24.11], [4.63, 12.93, 24.8], [2.3, 15.23, 25.11], [2.34, 8.89, 25.5], [4.62, 10.38, 26.2], [4.48, 13.47, 27.55], [2.23, 15.15, 28.33], [2.63, 8.35, 28.84], [4.36, 10.84, 28.97], [2.27, 12.79, 29.67], [3.76, 8.1, 41.12], [0.92, 7.15, 41.33], [0.92, 7.15, 38.16], [3.76, 8.11, 38.18], [3.72, 8.09, 35.13], [0.88, 7.15, 35.08], [0.76, 7.04, 32.05], [3.6, 8.09, 31.99], [2.21, 13.8, 41.12], [-0.64, 12.85, 41.33], [-0.63, 12.85, 38.16], [2.21, 13.8, 38.18], [2.25, 13.81, 35.15], [-0.59, 12.85, 35.15], [-0.53, 12.89, 32.22], [2.35, 13.75, 32.14], [5.83, 11.9, 41.12], [2.98, 10.95, 41.33], [2.99, 10.95, 38.16], [5.82, 11.9, 38.18], [5.84, 11.92, 35.17], [2.99, 10.95, 35.15], [3.05, 10.91, 32.19], [5.96, 11.95, 32.23], [0.14, 10.0, 41.12], [6.6, 9.05, 41.33], [6.6, 9.05, 38.16], [0.14, 10.0, 38.18], [0.14, 10.0, 35.15], [6.59, 9.05, 35.17], [6.5, 9.05, 32.31], [0.11, 9.94, 31.96], [5.31, 2.41, 41.12], [2.47, 1.46, 41.33], [2.47, 1.45, 38.16], [5.31, 2.41, 38.18], [5.28, 2.4, 35.15], [2.45, 1.46, 35.13], [2.46, 1.48, 32.08], [5.19, 2.44, 32.13], [8.93, 0.51, 41.12], [1.43, 16.65, 41.33], [1.43, 16.65, 38.16], [8.92, 0.51, 38.18], [8.94, 0.5, 35.1], [1.46, 16.65, 35.08], [1.55, 16.64, 32.08], [9.01, 0.46, 32.0], [-1.41, 15.7, 41.12], [5.05, 14.75, 41.33], [5.05, 14.75, 38.16], [-1.41, 15.7, 38.18], [-1.38, 15.73, 35.11], [5.1, 14.77, 35.08], [5.21, 14.77, 32.04], [-1.23, 15.77, 31.98], [7.38, 6.2, 41.12], [4.53, 5.26, 41.33], [4.54, 5.25, 38.16], [7.37, 6.21, 38.18], [7.35, 6.2, 35.14], [4.5, 5.25, 35.15], [4.44, 5.33, 32.18], [7.24, 6.22, 31.98], [1.69, 4.3, 41.12], [8.15, 3.36, 41.33], [8.15, 3.35, 38.16], [1.69, 4.31, 38.18], [1.66, 4.3, 35.15], [8.12, 3.34, 35.18], [8.0, 3.31, 32.26], [1.55, 4.26, 32.1]], "largest_force_eV_per_A": 0.085}, "run_times": ["structure search with the learned potential PET-MAD and D3 (212 atoms): 247 s on 16 vCPUs (AMD EPYC).", "r²SCAN+rVV10 potentials and edges of a bulk crystal in our DFT code (5 atoms): 6 s on 16 vCPUs (Intel Xeon).", "HSE06 band edges of a bulk crystal in our DFT code (5 atoms): 7 s on 16 vCPUs (AMD EPYC).", "r²SCAN+rVV10 relaxation of a slab in our DFT code, 3 runs (72 to 212 atoms): 192 to 3,057 s each on 16 vCPUs (Intel Xeon).", "r²SCAN+rVV10 single point of a slab in our DFT code (212 atoms): 461 s on 60 vCPUs (Intel Xeon).", "r²SCAN+rVV10 single point of a slab in our DFT code, 2 runs (72 to 140 atoms): 47 to 361 s each on 16 vCPUs (Intel Xeon)."]}